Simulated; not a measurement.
{"formula": "RbIF8", "space_group": "P4/nmm", "property": "orbital make-up of the electronic states", "method": {"name": "r²SCAN, with Löwdin's projections of the states", "program": "our DFT code", "known_error": "In our tests on 61 crystals, our DFT code and VASP agreed within 0.05 eV on a centre and 1 point on a share nine times in ten, but another choice of orbitals often changes a share by 10 to 60% of itself, and typically moves a centre by 0.1 eV, or by 0.3 for an early metal's d and 0.7 for a metal's p."}, "notes": ["Our DFT code projects the states on free atoms' orbitals, made orthogonal by Löwdin's method, and our own script averages over energy, so counts and shares are approximate.", "A shell's centre is the mean energy of the middle 80% of its filled states, over all its element's atoms, and its marks are the means around their 10% and 90% points. Its count includes its share of the bonds, so a formally empty shell has one too.", "What a shell has below the lowest energy that is counted, as in the 2s bands of N, O and F, is left out, so its count can be short.", "Energies are from the valence-band top, and states are counted down to −12 eV, or −17 for Rb 4p. A shell may have gaps between its marks, so its centre is a mean and needn't be a level. Weight in a distant band can pull a mark far out, and the centre too.", "The shares of the highest filled and the lowest empty state are means over any states that are degenerate with them. Those within 0.3 eV can differ, since a flatter band nearby can outweigh that state.", "The rest of the states lies in shells that aren't named, such as most elements' outer s, or in no orbital, as between the atoms. At the lowest empty state it is so large that the named shells are a poor description. Most metals' empty p shells aren't projected on, so their neighbours' counts and shares take in part of that weight.", "These states are calculated without spin–orbit coupling, which would split I 5p and Rb 4p.", "The remaining notes are on the crystal's structure and ground state.", "The gap of a halide in r²SCAN is typically 25 to 35% too narrow, by our tests."], "values": {"filled_shells": {"Rb 4p": {"electrons_per_atom": 6.0, "centre_eV": -6.26, "lower_mark_eV": -6.6, "upper_mark_eV": -5.7}, "I 5p": {"electrons_per_atom": 1.3, "centre_eV": -6.16, "lower_mark_eV": -6.6, "upper_mark_eV": -5.9}, "F 2p": {"electrons_per_atom": 5.5, "centre_eV": -2.02, "lower_mark_eV": -5.0, "upper_mark_eV": -0.4}}, "shares_within_0.3_eV_of_the_valence_band_top_percent": {"F 2p": 100}, "shares_within_0.3_eV_of_the_conduction_band_bottom_percent": {"F 2p": 61, "the rest": 39}, "shares_of_the_highest_filled_state_percent": {"F 2p": 100}, "shares_of_the_lowest_empty_state_percent": {"F 2p": 59, "the rest": 41}}, "structure": {"origin_choice": 2, "cell": {"a": 7.538, "c": 5.058}, "sites": [["Rb", "2a", 0.75, 0.25, 0], ["I", "2c", 0.25, 0.25, 0.3869], ["F", "8i", 0.25, 0.0356, 0.5878], ["F", "8j", 0.099, 0.099, 0.1788]], "relaxed_in": "r²SCAN", "starting_structure": "a guess, made by putting other elements into another crystal's structure, and relaxing or resizing it with learned potentials"}, "ground_state": {"method": "r²SCAN", "program": "our DFT code", "energy_above_hull_meV_per_atom": 0, "magnetic_order": "none"}, "notes_on_the_results": {"notes": ["The highest energy at which Rb 4p holds most of the states is −6.24 eV, with no empty range between that and the next filled states."]}, "run_times": {"this_property": ["Our DFT code, r²SCAN single point with density of states (20 atoms, 80 k-points, 704-point k-mesh for the density of states): 24 s on 16 vCPUs (Intel Xeon)."]}}